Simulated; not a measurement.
{"formula": "Sc7Zr", "space_group": "Pmm2", "property": "magnetic ground state among collinear orders", "method": {"name": "r²SCAN", "program": "dft", "known_error": "On metals with no moment on V to Ni or in an f shell in our tests, it told rightly whether a magnet has a net moment or is an antiferromagnet in 4 of 7, gave moments to 7 of 18 that have no magnetic order, and made weak magnets' moments several times too large. Its competing phases and elements may have used any of our builds. Put on one zero, their energies agreed within 0.13 meV per atom in nine of ten, but about one magnetic run in fifty ended in another state."}, "notes": ["The moments are spins alone, and a site's is that within a sphere whose radius is about 0.4 of its atom's shortest bond.", "A label such as Sc1 counts that element's sites, in the structure's order.", "r²SCAN can give a metal moments that are too large, or that the real one lacks, and can choose the wrong order."], "caution": "Some of these results are doubtful; see the notes after them.", "values": {"magnetic_order": "ferromagnetic", "kind_of_order_is_decided_in_this_method": false, "net_moment_μB_per_formula_unit": 3.97, "magnetisation_T": 0.23, "site_moments_μB": {"Sc1": 0.47, "Sc2": 0.18, "Sc3": 0.52, "Sc4": 0.31, "Sc5": 0.38}, "spin_polarisation_at_fermi_level_percent": -5, "list_of_orders": [{"order": "parallel spins", "energy_meV_per_magnetic_atom": 0}, {"order": "spins opposed in none of the Sc4–Sc5 pairs at 3.27 Å, none of the Sc3–Sc5 pairs at 3.28 Å, none of the Sc1–Sc3 pairs at 3.29 Å, all of the Sc4–Sc4 pairs at 5.16 Å and none of the Sc3–Sc3 pairs at 5.71 Å (0.4 μB on only 6/7 of the Sc)", "energy_meV_per_magnetic_atom": 3.4}, {"order": "spins opposed in none of the Sc3–Sc5 pairs at 3.28 Å, half of the Sc1–Sc3 pairs at 3.29 Å and all of the Sc3–Sc3 pairs at 5.71 Å (0.2 to 0.5 μB on only 5/7 of the Sc)", "energy_meV_per_magnetic_atom": 12.1}]}, "structure": {"cell": {"a": 3.284, "b": 10.538, "c": 5.709}, "sites": [["Sc", "1a", 0, 0, 0], ["Sc", "1b", 0, 0.5, 0.0045], ["Sc", "1c", 0.5, 0, 0.5015], ["Sc", "2g", 0, 0.2554, 0.3362], ["Sc", "2h", 0.5, 0.2551, 0.8311], ["Zr", "1d", 0.5, 0.5, 0.4985]], "relaxed_in": "r²SCAN", "starting_structure": "a guess, made by putting other elements into another crystal's structure, and relaxing or resizing it with learned potentials"}, "ground_state": {"method": "r²SCAN", "program": "dft", "energy_above_hull_meV_per_atom": 7}, "notes_on_the_results": {"notes": ["By their coarse meshes of k-points, the list's energies can be several meV off.", "The polarisation is averaged over about 0.1 eV, and is negative since it favours the minority spin.", "The magnetic order is undecided, since the lowest states are too close to rank with confidence. One of them has opposed spins and no net moment, and the values are for another.", "This is the lowest state found from 40 collinear starts. The list's distances and energies, per magnetic atom, are from rougher runs with fewer k-points, on the structure relaxed from parallel spins. With the two compared states relaxed and with the full k-points, the best other state lies 2.7 meV per magnetic atom higher. The list leaves out further states, from +14.8 up. The atoms that count as magnetic here are 6/7 of the Sc."]}}